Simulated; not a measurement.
{"title": "Diffusion of F through IrO₂, as an interstitial", "series": ["F in conducting borides, oxides and phosphides, between the sites", "Light impurities in IrO₂, between the sites"], "method": "Plane-wave PAW DFT in VASP 6.6.1, in a neutral periodic cell of the ideal crystal, of fixed size, with no spin–orbit coupling. The supercells have no spin, though PBEsol tested the guest's main structures for a moment. The learned potentials PET-MAD-S 1.6 and PET-OMat-S 1.0 proposed structures and shaped the optimiser's steps, and give none of the values. r²SCAN relaxed them with quicker settings: a coarse 2×2×2 k-mesh, a smearing of 0.2 eV, a cutoff of 400 eV, and softer PAW datasets, some with fewer semicore shells. Those also gave the guest's force constants, by central differences with the host held still. Its final energies are single points at 500 eV, with the recommended or harder datasets, on a 5×5×5 mesh in the coarse mesh's density (Harris's energy), extrapolated from a smearing of 0.1 eV to none. For those each structure was given any symmetry that it had within 0.1 Å, and stretched to those datasets' lattice, which was relaxed at 800 eV. r²SCAN+rVV10, PBEsol and RPBE gave single points at those structures on the coarse mesh, stretched to each one's own lattice (for r²SCAN+rVV10 only to first order, by the pressure), and take r²SCAN's correction for the mesh and its force constants. Each relaxed its own gases and elements.", "search": "Between them the potentials found 20 forms and tried 81 paths. r²SCAN's runs on those that could matter numbered 22 for single points, 1 for relaxations and 3 for searches for saddles. Each new saddle that converged was followed down to its ends. Twenty random cases were searched again, harder and from another seed but with the same potentials. They gave no path that was over 0.02 eV (1%) lower. The guest may push out a host atom that stays near, but the crystal has no other defect. In a real film, grain boundaries are often much faster than the lattice.", "definitions": "A migration barrier is the highest saddle of the lowest path found on which the guest can travel without end in those directions, over its lowest form. Directions are on the conventional cell's three axes. The diffusivity is a lone interstitial's, from harmonic transition-state theory for each hop found, summed over the crystal's network of them. It counts only the guest's own vibrations, and leaves out the host's, tunnelling, recrossing, expansion, melting and changes of phase. The theory fails where a barrier is under a few kT, and an error of 0.1 eV is 0.75 decades at 400 °C. The activation energy and D₀ are those of the tangent to ln D against 1/kT. The permeability is the interstitials' steady flux times a film's thickness, with 1 bar of each named gas on one side and no guest on the other. It assumes a dilute solution, surfaces in equilibrium with the gases, and that no compound of the guest forms, so under a reactive gas it's only a coefficient, to be scaled down to the guest's real activity. A relaxation volume is the defect's swelling of the crystal at a fixed shape: the rise in the cell's pressure times its volume, over the bulk modulus for an even scaling of the perfect crystal. A free crystal's can differ much where the crystal is anisotropic or its atoms shift under pressure, and a small one even in sign. The strain energy is roughly what the even swelling would release, and hasn't been taken off.", "known_errors": "We found no sound measurement for this sort of guest and host, so these values are unchecked. In tests, a still finer mesh moved barriers by up to 0.04 eV (3%) in eight cases, harder datasets at 600 eV by up to 0.01 eV (1%) in six, and a self-consistent density by as much in five. The fine mesh's own correction can be 0.2 eV (about 10%), so the path that the coarse one chose may not be quite the lowest. The cell's size wasn't tested. Relaxation volumes come from the coarse mesh, and were up to 12% off for five interstitials, and probably about 20% for copper's vacancy, though one doubtful test gave 50%. A hop that seemed to lie well under the highest had only one single point, which can miss its top.", "host": {"name": "IrO₂", "structure": "rutile", "space_group": "P4_2/mnm (136)", "r²SCAN lattice constants, Å": [4.505, 4.505, 3.177], "r²SCAN bulk modulus, under a uniform stretch with no relaxation, GPa": 307, "supercell": "144 sites, about 13 Å or more from their images", "formation energy, eV per atom": {"r²SCAN": -0.89, "r²SCAN+rVV10": -0.94, "PBEsol": -0.85, "RPBE": -0.58}, "r²SCAN mean Bader charges, e": {"Ir": 1.75, "O": -0.87}}, "traps": "In r²SCAN, the Ir vacancy binds this guest by 1.38 eV. That vacancy isn't a plain one: with the guest a host atom leaves its site. In r²SCAN, the O vacancy binds this guest by 5.44 eV. With vacancies in equilibrium, r²SCAN has at most about 10^-14 of the guests as interstitials at 400 °C. So a measured diffusivity would be that much lower, unless the guest moves faster with vacancies, which wasn't calculated. Such traps lower the effective diffusivity, but not the steady permeation by interstitials.", "values": {"migration barrier along [0 0 1], eV": {"static": {"r²SCAN": 0.37, "r²SCAN+rVV10": 0.37, "PBEsol": 0.32, "RPBE": 0.3}, "with zero-point energies": {"r²SCAN": 0.34, "r²SCAN+rVV10": 0.34, "PBEsol": 0.29, "RPBE": 0.27}}, "migration barrier in all three dimensions, eV": {"static": {"r²SCAN": 2.2, "r²SCAN+rVV10": 2.31, "PBEsol": 2.18, "RPBE": 1.8}, "with zero-point energies": {"r²SCAN": 2.19, "r²SCAN+rVV10": 2.3, "PBEsol": 2.17, "RPBE": 1.79}}, "agreement": "r²SCAN, r²SCAN+rVV10, PBEsol and RPBE put the lowest static barrier from 0.30 to 0.37 eV, a spread of 19% of r²SCAN's value.", "diffusivity in the fastest direction": {"direction, in r²SCAN at 400 °C": "along [0 0 1]", "log₁₀ D, with D in m²/s": {"100 °C": {"r²SCAN": -11.1, "r²SCAN+rVV10": -11.0, "PBEsol": -10.4, "RPBE": -10.1}, "400 °C": {"r²SCAN": -8.9, "r²SCAN+rVV10": -8.9, "PBEsol": -8.5, "RPBE": -8.4}, "800 °C": {"r²SCAN": -7.9, "r²SCAN+rVV10": -7.8, "PBEsol": -7.6, "RPBE": -7.5}}, "activation energy at 400 °C, eV": {"r²SCAN": 0.37, "r²SCAN+rVV10": 0.36, "PBEsol": 0.31, "RPBE": 0.29}, "log₁₀ D₀ at 400 °C, with D₀ in m²/s": {"r²SCAN": -6.2, "r²SCAN+rVV10": -6.2, "PBEsol": -6.2, "RPBE": -6.2}}, "diffusivity in the slowest direction": {"direction, in r²SCAN at 400 °C": "within the (0 0 1) plane", "log₁₀ D, with D in m²/s": {"100 °C": {"r²SCAN": -35.8, "r²SCAN+rVV10": -37.3, "PBEsol": -35.6, "RPBE": -30.5}, "400 °C": {"r²SCAN": -22.6, "r²SCAN+rVV10": -23.4, "PBEsol": -22.5, "RPBE": -19.6}, "800 °C": {"r²SCAN": -16.4, "r²SCAN+rVV10": -17.0, "PBEsol": -16.4, "RPBE": -14.6}}, "activation energy at 400 °C, eV": {"r²SCAN": 2.2, "r²SCAN+rVV10": 2.31, "PBEsol": 2.19, "RPBE": 1.81}, "log₁₀ D₀ at 400 °C, with D₀ in m²/s": {"r²SCAN": -6.1, "r²SCAN+rVV10": -6.1, "PBEsol": -6.1, "RPBE": -6.1}}, "log₁₀ of the permeability in the fastest direction, in atoms m⁻¹ s⁻¹": {"under F₂": {"100 °C": {"r²SCAN": -12.4, "r²SCAN+rVV10": -9.7, "PBEsol": -11.1, "RPBE": -17.8}, "400 °C": {"r²SCAN": 1.3, "r²SCAN+rVV10": 2.8, "PBEsol": 2.0, "RPBE": -1.7}, "800 °C": {"r²SCAN": 7.7, "r²SCAN+rVV10": 8.7, "PBEsol": 8.2, "RPBE": 5.8}}, "under HF and H₂": {"100 °C": {"r²SCAN": -49.9, "r²SCAN+rVV10": -47.1, "PBEsol": -48.2, "RPBE": -53.6}, "400 °C": {"r²SCAN": -19.6, "r²SCAN+rVV10": -18.1, "PBEsol": -18.7, "RPBE": -21.7}, "800 °C": {"r²SCAN": -5.5, "r²SCAN+rVV10": -4.5, "PBEsol": -4.9, "RPBE": -6.8}}}}, "the lowest form, in r²SCAN": {"form": "The guest lies 1.53 Å from the nearest site, which is one of O.", "guest's nearest atoms' distances, Å": {"Ir": [1.95, 2.5], "O": [2.12, 2.16, 2.29, 2.29, 2.44, 2.44]}, "guest's Bader charge, e": -0.57, "guest's Bader volume, Å³": 8.3, "quanta of the guest's vibrations, meV": [38, 52, 71], "relaxation volume, Å³": 2.2, "strain energy of the fixed cell, eV": 0.0, "atoms around the guest (x y z from it, Å)": "Ir 0.03 1.95 0.00; O -1.86 1.01 0.00; O 1.66 -1.38 0.00; O 1.00 1.24 -1.64; O 1.00 1.24 1.64; O -0.90 -1.63 -1.58; O -0.90 -1.63 1.58; Ir 0.00 -2.50 0.00; Ir -2.31 -0.20 -1.57; Ir -2.31 -0.20 1.57; Ir 2.30 -0.28 -1.59; Ir 2.30 -0.28 1.59; O 3.15 0.58 0.00; O -3.16 -1.09 0.00; O -0.85 2.85 -1.58; O -0.85 2.85 1.58"}, "the highest saddle for travel along [0 0 1], in r²SCAN": {"on a hop in which": "the guest moves 1.63 Å", "form": "The guest lies 1.58 Å from the nearest site, which is one of O.", "guest's nearest atoms' distances, Å": {"Ir": [2.12, 2.18, 2.64, 2.72], "O": [2.12, 2.17, 2.18, 2.32, 2.57]}, "guest's Bader charge, e": -0.57, "guest's Bader volume, Å³": 8.5, "quanta of the guest's vibrations across the path, meV": [40, 58], "relaxation volume, Å³": 2.0, "strain energy of the fixed cell, eV": 0.0, "atoms around the guest (x y z from it, Å)": "O 0.99 1.56 1.03; Ir -0.24 2.00 -0.65; O 1.43 -1.47 -0.72; Ir 1.96 -0.27 0.90; O -1.91 0.80 -0.69; O -1.23 -1.74 0.93; O 0.61 1.10 -2.25; Ir -0.27 -2.54 -0.66; Ir -2.55 -0.25 0.92; O 1.08 -1.12 2.50; O -1.12 -1.62 -2.23; O 2.85 0.58 -0.68; O -1.61 0.61 2.48; Ir 2.02 -0.30 -2.26; O -1.11 2.88 0.94; Ir -0.23 2.05 2.52; Ir -2.55 -0.24 -2.25"}, "the highest saddle for travel in all three dimensions, in r²SCAN": {"on a hop in which": "the guest moves 1.85 Å and an atom of O moves 1.55 Å", "form": "The guest lies 0.99 Å from the nearest site, which is one of O. Site with no atom of its own within 0.7 Å: O (1.0 Å from the guest). An atom of O (2.0 Å from the guest) lies off the sites, or shares one.", "guest's nearest atoms' distances, Å": {"Ir": [1.88, 2.03], "O": [2.04, 2.28, 2.36, 2.39]}, "guest's Bader charge, e": -0.58, "guest's Bader volume, Å³": 8.8, "quanta of the guest's vibrations across the path, meV": [48, 91], "relaxation volume, Å³": 9.2, "strain energy of the fixed cell, eV": 0.05, "atoms around the guest (x y z from it, Å)": "Ir -1.04 1.34 -0.82; Ir 1.41 -1.16 0.90; O 0.01 -0.15 2.04; O 0.61 -2.08 -0.70; O 2.25 -0.24 -0.69; O -0.13 0.41 -2.35; O -2.41 -0.08 -0.73; O 0.41 2.65 -0.72; Ir 1.30 -1.02 -2.28; O -1.80 2.11 0.88; Ir -0.97 1.25 2.54; O -1.77 -2.36 0.91; O 0.70 -2.19 2.52; O 2.32 -0.28 2.51; Ir -3.21 -0.99 0.90; Ir -0.95 -3.28 -0.68; O 2.66 2.07 0.91"}, "path": {"about": "These hops can be repeated without end, with any steps between forms that differ by under 0.35 Å, which are taken to have no barrier and aren't listed. Energies here are r²SCAN's with the quicker settings, which can be 0.1 eV or more off, over form A, which is the lowest. A form with no energy wasn't fully relaxed in DFT, and its shape may be a learned potential's.", "forms": {"A": {"energy, eV": 0.0, "form": "The guest lies 1.53 Å from the nearest site, which is one of O.", "guest's nearest atoms' distances, Å": {"Ir": [1.95, 2.5], "O": [2.12, 2.16, 2.29, 2.29, 2.44, 2.44]}}}, "hops": [{"from": "A", "to": "A", "in which": "the guest moves 1.63 Å", "top, eV": 0.37}]}, "run_times": ["a perfect crystal, relaxed in r²SCAN in VASP, 3 runs (1 to 6 atoms): 86 to 685 s each on 32 vCPUs (AMD EPYC, Intel Xeon).", "a perfect crystal, relaxed in PBEsol in VASP, 2 runs (1 to 6 atoms): 42 to 514 s each on 32 vCPUs (AMD EPYC).", "a perfect crystal, relaxed in RPBE in VASP, 2 runs (1 to 6 atoms): 52 to 470 s each on 32 vCPUs (AMD EPYC).", "a perfect crystal, relaxed in r²SCAN+rVV10 in VASP, 2 runs (1 to 6 atoms): 92 to 683 s each on 32 vCPUs (AMD EPYC).", "a reference gas, relaxed in r²SCAN in VASP, with its vibrations, 4 runs (2 atoms): 197 to 478 s each on 16 vCPUs (AMD EPYC, Intel Xeon).", "a reference gas, relaxed in PBEsol in VASP, with its vibrations, 4 runs (2 atoms): 142 to 297 s each on 16 vCPUs (AMD EPYC, Intel Xeon).", "a reference gas, relaxed in RPBE in VASP, with its vibrations, 4 runs (2 atoms): 90 to 297 s each on 16 vCPUs (AMD EPYC).", "a reference gas, relaxed in r²SCAN+rVV10 in VASP, with its vibrations, 4 runs (2 atoms): 550 to 1,077 s each on 16 vCPUs (AMD EPYC).", "single points in r²SCAN and r²SCAN+rVV10 in VASP, with Bader charges by critic2, and r²SCAN's levels on the fine mesh, 4 runs (144 to 145 atoms): 8,661 to 12,508 s each on 32 vCPUs (AMD EPYC, Intel Xeon).", "a PBEsol single point in VASP, on the coarse mesh, 4 runs (144 to 145 atoms): 1,209 to 1,614 s each on 16 vCPUs (AMD EPYC).", "a RPBE single point in VASP, on the coarse mesh, 4 runs (144 to 145 atoms): 1,234 to 2,182 s each on 16 vCPUs (AMD EPYC).", "a search for forms and paths with the learned potential PET-MAD-S 1.6, which only proposes structures (145 atoms): 1,565 s on 8 vCPUs (AMD EPYC).", "a search for forms and paths with the learned potential PET-OMat-S 1.0, which only proposes structures (145 atoms): 1,306 s on 8 vCPUs (AMD EPYC).", "the choice of the next runs, with any further paths from the learned potential PET-MAD-S 1.6, 5 runs: 2 s each on 4 vCPUs (AMD EPYC, Intel Xeon).", "a r²SCAN single point in VASP, to screen a proposed structure, 22 runs (145 atoms): 830 to 3,551 s each on 16 vCPUs (AMD EPYC, Intel Xeon).", "a r²SCAN relaxation in VASP, with the guest's force constants (145 atoms): 5,712 s on 32 vCPUs (Intel Xeon).", "a r²SCAN search for a saddle in VASP, with the guest's force constants and a descent to its ends, 3 runs (145 atoms): 3,095 to 14,667 s each on 32 vCPUs (Intel Xeon).", "PBEsol single points in VASP, with and without spin, 2 runs (145 atoms): 3,127 to 3,395 s each on 16 vCPUs (AMD EPYC, Intel Xeon)."]}